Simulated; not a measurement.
{"material": "P4/nmm SmSF(001) on P-4m2 InGaAs₂(001) [zincblende (100)]", "family": "junctions of semiconductors and insulators", "design": {"substrate": "InGaAs2", "film": "SmSF", "fit": 1}, "method": "One abrupt interface between two stoichiometric slabs in vacuum, at 0 K, with the film strained to the substrate. Indices are on the axes of each space group's standard setting. Each crystal was relaxed beforehand in r²SCAN+rVV10 in VASP. The learned potential PET-MAD ranked its faces and endings, and with D3 chose the arrangement, and but for magnetic metals and some other magnets set the film's thinning and inner displacements and each slab's far face, which DFT holds as they are. r²SCAN+rVV10 in our DFT code (PAW, 480 eV, dipole correction) relaxed up to 6 Å on each side of the interface, and the same atoms of each slab alone, for up to three pairs of endings. The values are those of the pair with the highest work of separation less the cost of its two cuts, which is the potential's less what the bare slabs gain in DFT. Band edges are those of the unstrained bulk crystals in HSE06, plus any spin–orbit shift from r²SCAN in VASP, lined up by the atoms' potentials in each slab's middle, and followed to the interface along any field there.", "check_against_measurements": {"summary": "The valence offsets were compared with published measurements on 103 pairs, whatever face was measured, and the conduction offsets on 40, many of them derived from measured gaps. They were 0.91 and 0.93 eV off (root mean square). Half of the valence offsets were within 0.38 eV, but 19 missed by over 1 eV, and the worst by 3.9 eV. Sorted afterwards, those with a face that is said to be made neutral by a partly filled plane, or with a warning of a field, did no better than predicting no change, and those with a gap of over 6 eV were about 1.2 eV off. The work and the dipole are unchecked. About a fifth of the library was added after this comparison: most of its magnets, ordered alloys and semimetals, every crystal of over 24 atoms, and those with Pr, Nd or a noble gas.", "properties": {"valence offset": {"bar": "missed, with a mean error in a change of 0.92 eV, against a bar of 0.35 and 1.76 for predicting no change", "least_change_taken_as_resolved": "0.95 eV"}, "conduction offset": {"bar": "missed, with a mean error in a change of 0.70 eV, against a bar of 0.35 and 1.42 for predicting no change", "least_change_taken_as_resolved": "0.95 eV"}}}, "warnings": ["Under this face, InGaAs₂'s ordered cell has planes with unlike shares of In and Ga, where a random alloy's are alike. So its bare levels and the values belong to this ordering and ending, and needn't be the alloy's.", "The 4f electrons of Sm are held in the core, as for a trivalent atom, by pslibrary's PAW files with an added f projector that was set by agreement with VASP.", "InGaAs₂ is a small ordered cell, which stands for a crystal whose mixed atoms are usually disordered. Its gap and band edges may differ from a random one's by a few tenths of an eV.", "Nothing tests how far the two crystals would react in time, or whether this interface could be grown. Other faces, endings or oxygen contents can give very different values."], "caution": "Some of these results are doubtful; see the notes after them.", "substrate": {"formula": "InGaAs2", "space_group": "P-4m2", "lattice_lengths_A": [4.129, 4.129, 5.929], "face": "(001)", "cells_in_the_ending": 2, "outer_planes_before_relaxing": "In, As₂ at 1.6 Å, Ga₂ at 3.0 Å", "on_the_relaxed_bare_face": "each element's outermost atom lies at a depth of 0.0 Å for In, 0.3 Å for As and 1.8 Å for Ga", "hse06_gap_eV": 0.56, "r2scan_rvv10_gap_without_spin_orbit_coupling_eV": 0.33, "spin_orbit_coupling_included": true, "bare_ionisation_energy_eV": 4.55, "bare_electron_affinity_eV": 3.99}, "film": {"formula": "SmSF", "space_group": "P4/nmm", "lattice_lengths_A": [3.866, 3.866, 6.854], "face": "(001)", "cells_in_the_ending": 1, "outer_planes_before_relaxing": "S, Sm at 0.9 Å, F₂ at 2.4 Å", "on_the_relaxed_bare_face": "each element's outermost atom lies at a depth of 0.0 Å for S, 1.0 Å for Sm and 2.6 Å for F", "note": "The lattice lengths are the unstrained crystal's, and the bare levels the strained film's.", "hse06_gap_eV": 2.04, "r2scan_rvv10_gap_without_spin_orbit_coupling_eV": 1.6, "spin_orbit_coupling_included": true, "bare_ionisation_energy_eV": 7.25, "bare_electron_affinity_eV": 5.21}, "fit": "5 cells of SmSF(001) on 4 of InGaAs₂(001), with [2-10] along [010], in 68.2 Å² and 154 atoms; the film is strained by −4.5% and −4.5% in the plane and +5.4% along its normal", "values": {"valence_offset_eV": -2.09, "conduction_offset_eV": -0.61, "work_of_separation_J_per_m2": 0.32, "shortest_distance_across_A": 2.94, "interface_dipole_eV": 0.61, "alignment": "a broken gap (type III), with the lower conduction edge in SmSF and the higher valence edge in InGaAs₂"}, "standard_errors": {"valence_offset_eV": 0.2, "conduction_offset_eV": 0.2, "interface_dipole_eV": 0.2}, "definitions": {"valence_offset_eV": "The film's valence edge less the substrate's.", "conduction_offset_eV": "The film's conduction edge less the substrate's.", "work_of_separation_J_per_m2": "The energy to part the interface into two relaxed slabs, with the film still strained.", "shortest_distance_across_A": "The shortest distance between an atom of the substrate and one of the film.", "interface_dipole_eV": "How far joining raises the film's levels against the substrate's, from where a common vacuum level puts them.", "standard_errors": "Rough allowances for tied endings, a field in a slab, charge in r²SCAN's bands or a semimetal's gap on the k-mesh. They aren't statistical, and leave out the method's own error."}, "search": ["the learned potential PET-MAD, with D3's dispersion, relaxed 32 placings of 2 pairs of endings, and has a work of separation of 0.41 J/m² for this one", "InGaAs₂(001) is made neutral by a partly filled outer plane, and ends, before relaxing and in 2 cells of its face, in In, As₂ at 1.6 Å, Ga₂ at 3.0 Å", "SmSF ends, before relaxing and in one cell of its face, in S, Sm at 0.9 Å, F₂ at 2.4 Å", "InGaAs₂'s indices are on its ordered cell's axes, and its (001) is the (100) face of its parent zincblende", "the potential has no spin, and was given Y in place of Sm"], "other_endings": ["in the same DFT with InGaAs₂ ending in Ga, As₂ at 1.4 Å, In₂ at 3.0 Å, which ranks 0.03 J/m² behind: valence offset −2.08 eV, conduction offset −0.60 eV, dipole +0.28 eV and work of separation 0.24 J/m², with a bare ionisation energy of 4.89 eV for InGaAs₂ and S–Ga nearest across (its joined cell's furthest atom, of Ga, moved 1.13 Å; less sure, for a field in a slab, charge in r²SCAN's own bands and a rearranged bare slab)"], "bonding": "shortest distance across 2.94 Å (S–In, the film's atom first); contacts within 1.17 times their covalent radii and 0.7 Å of both atoms' shortest: none", "structure": {"cell_A": [[0.0, 8.257, 0.0], [-8.257, 0.0, 0.0], [0.0, 0.0, 57.6]], "symbols": "In As As Ga Ga As As In In As As Ga Ga As As In In As As Ga Ga As As In In As As Ga Ga As As In In As As Ga Ga As As In In As As Ga Ga As As In In As As Ga Ga As As In In As As Ga Ga As As In S Sm F F Sm S S Sm F F Sm S S Sm F F Sm S S Sm F F Sm S S Sm F F Sm S S Sm F F Sm S S Sm F F Sm S S Sm F F Sm S S Sm F F Sm S S Sm F F Sm S S Sm F F Sm S S Sm F F Sm S S Sm F F Sm S S Sm F F Sm S S Sm F F Sm S", "substrate_atoms": 64, "positions_from_the_learned_potential_A": [[-0.0, 0.0, 7.02], [-8.26, 5.79, 7.27], [-8.26, 2.47, 7.27], [-2.07, 6.19, 8.72], [-2.06, 2.06, 8.72], [-6.18, 4.13, 10.12], [-2.08, 4.13, 10.12], [0.0, 0.0, 11.72], [0.0, 4.13, 11.72], [0.0, 6.19, 13.32], [0.0, 2.06, 13.32], [-2.06, 6.19, 14.68], [-2.06, 2.06, 14.68], [-6.19, 4.13, 16.04], [-2.06, 4.13, 16.04], [0.0, 0.0, 17.65], [0.0, 4.13, 17.65], [0.0, 6.19, 19.25], [0.0, 2.06, 19.25], [-2.06, 6.19, 20.61], [-2.06, 2.06, 20.61], [-6.19, 4.13, 21.97], [-2.06, 4.13, 21.97], [0.0, 0.0, 23.58], [0.0, 4.13, 23.58], [-8.23, 6.18, 25.14], [-8.24, 2.08, 25.18], [-2.07, 6.2, 26.46], [-2.07, 2.07, 26.54], [-5.76, 4.15, 28.04], [-2.4, 4.18, 27.91], [-8.22, 4.37, 28.61], [-4.13, 4.13, 7.02], [-4.13, 1.66, 7.27], [-4.13, 6.6, 7.27], [-6.19, 2.06, 8.72], [-6.19, 6.19, 8.72], [-2.05, 8.26, 10.12], [-6.2, 8.26, 10.12], [-4.13, 4.13, 11.72], [-4.13, 0.0, 11.72], [-4.13, 2.06, 13.32], [-4.13, 6.19, 13.32], [-6.19, 2.06, 14.68], [-6.19, 6.19, 14.68], [-2.06, 0.0, 16.04], [-6.19, 0.0, 16.04], [-4.13, 4.13, 17.65], [-4.13, 0.0, 17.65], [-4.13, 2.06, 19.25], [-4.13, 6.19, 19.25], [-6.19, 2.06, 20.61], [-6.19, 6.19, 20.61], [-2.06, 0.0, 21.97], [-6.19, 0.0, 21.97], [-4.13, 4.13, 23.58], [-4.13, 0.0, 23.58], [-4.15, 2.05, 25.18], [-4.16, 6.2, 25.14], [-6.2, 2.06, 26.63], [-6.2, 6.19, 26.58], [-1.75, 8.22, 27.91], [-6.64, 8.23, 28.04], [-4.18, 8.0, 28.6], [-5.37, 4.53, 50.58], [-4.55, 7.0, 49.57], [-6.2, 6.18, 48.01], [-3.72, 5.35, 48.01], [-5.37, 4.52, 46.44], [-4.55, 7.0, 45.56], [-5.37, 4.53, 43.42], [-4.55, 7.0, 42.47], [-6.2, 6.18, 40.88], [-3.72, 5.35, 40.88], [-5.37, 4.52, 39.28], [-4.55, 7.0, 38.34], [-5.37, 4.53, 36.2], [-4.55, 7.0, 35.34], [-6.2, 6.18, 33.64], [-3.74, 5.37, 33.72], [-5.36, 4.49, 32.14], [-4.49, 7.03, 31.12], [-2.07, 6.18, 50.58], [-1.24, 0.39, 49.57], [-2.89, 7.83, 48.01], [-0.41, 7.0, 48.01], [-2.07, 6.18, 46.44], [-1.24, 0.4, 45.56], [-2.07, 6.18, 43.42], [-1.24, 0.4, 42.47], [-2.9, 7.83, 40.88], [-0.42, 7.0, 40.88], [-2.07, 6.18, 39.28], [-1.24, 0.4, 38.34], [-2.07, 6.18, 36.2], [-1.24, 0.39, 35.37], [-2.9, 7.82, 33.76], [-0.4, 6.99, 33.72], [-2.07, 6.18, 32.25], [-1.24, 0.42, 31.27], [-3.72, 1.22, 50.58], [-2.89, 3.7, 49.57], [-4.54, 2.87, 48.01], [-2.07, 2.05, 48.01], [-3.72, 1.22, 46.44], [-2.89, 3.7, 45.56], [-3.72, 1.22, 43.42], [-2.9, 3.7, 42.47], [-4.55, 2.87, 40.88], [-2.07, 2.05, 40.88], [-3.72, 1.22, 39.28], [-2.89, 3.7, 38.34], [-3.72, 1.22, 36.2], [-2.9, 3.71, 35.37], [-4.56, 2.88, 33.77], [-2.07, 2.05, 33.81], [-3.71, 1.25, 32.29], [-2.89, 3.68, 31.27], [-0.41, 2.87, 50.58], [-7.85, 5.35, 49.57], [-1.24, 4.53, 48.01], [-7.02, 3.7, 48.01], [-0.42, 2.87, 46.44], [-7.85, 5.35, 45.56], [-0.42, 2.88, 43.42], [-7.85, 5.35, 42.47], [-1.24, 4.53, 40.88], [-7.02, 3.7, 40.88], [-0.42, 2.87, 39.28], [-7.85, 5.35, 38.34], [-0.42, 2.88, 36.2], [-7.84, 5.35, 35.34], [-1.23, 4.53, 33.76], [-7.03, 3.72, 33.72], [-0.43, 2.84, 32.29], [-7.91, 5.33, 31.13], [-7.02, 7.83, 50.58], [-6.2, 2.05, 49.57], [-7.85, 1.22, 48.01], [-5.37, 0.4, 48.01], [-7.02, 7.83, 46.44], [-6.2, 2.05, 45.56], [-7.02, 7.83, 43.42], [-6.2, 2.05, 42.47], [-7.85, 1.22, 40.88], [-5.37, 0.4, 40.88], [-7.02, 7.83, 39.28], [-6.2, 2.05, 38.34], [-7.02, 7.83, 36.2], [-6.2, 2.05, 35.36], [-7.83, 1.22, 33.77], [-5.37, 0.38, 33.72], [-7.04, 7.87, 32.14], [-6.2, 2.05, 31.2]], "relaxed_positions_A": [[-0.0, 0.0, 7.02], [-8.26, 5.79, 7.27], [-8.26, 2.47, 7.27], [-2.07, 6.19, 8.72], [-2.06, 2.06, 8.72], [-6.18, 4.13, 10.12], [-2.08, 4.13, 10.12], [0.0, 0.0, 11.72], [0.0, 4.13, 11.72], [0.0, 6.19, 13.32], [0.0, 2.06, 13.32], [-2.06, 6.19, 14.68], [-2.06, 2.06, 14.68], [-6.19, 4.13, 16.04], [-2.06, 4.13, 16.04], [0.0, 0.0, 17.65], [0.0, 4.13, 17.65], [0.0, 6.19, 19.25], [0.0, 2.06, 19.25], [-2.06, 6.19, 20.61], [-2.06, 2.06, 20.61], [-6.19, 4.13, 21.97], [-2.06, 4.13, 21.97], [0.0, 0.0, 23.58], [0.0, 4.13, 23.58], [-8.23, 6.18, 25.15], [-8.24, 2.08, 25.18], [-2.07, 6.19, 26.47], [-2.07, 2.07, 26.53], [-5.75, 4.15, 28.05], [-2.45, 4.16, 27.92], [-8.24, 4.3, 28.43], [-4.13, 4.13, 7.02], [-4.13, 1.66, 7.27], [-4.13, 6.6, 7.27], [-6.19, 2.06, 8.72], [-6.19, 6.19, 8.72], [-2.05, 8.26, 10.12], [-6.2, 8.26, 10.12], [-4.13, 4.13, 11.72], [-4.13, 0.0, 11.72], [-4.13, 2.06, 13.32], [-4.13, 6.19, 13.32], [-6.19, 2.06, 14.68], [-6.19, 6.19, 14.68], [-2.06, 0.0, 16.04], [-6.19, 0.0, 16.04], [-4.13, 4.13, 17.65], [-4.13, 0.0, 17.65], [-4.13, 2.06, 19.25], [-4.13, 6.19, 19.25], [-6.19, 2.06, 20.61], [-6.19, 6.19, 20.61], [-2.06, 0.0, 21.97], [-6.19, 0.0, 21.97], [-4.13, 4.13, 23.58], [-4.13, 0.0, 23.58], [-4.15, 2.04, 25.18], [-4.16, 6.21, 25.15], [-6.2, 2.06, 26.62], [-6.19, 6.19, 26.57], [-1.68, 8.22, 27.92], [-6.64, 8.23, 28.04], [-4.15, 8.08, 28.43], [-5.37, 4.53, 50.78], [-4.54, 7.0, 49.77], [-6.19, 6.18, 48.22], [-3.72, 5.35, 48.22], [-5.37, 4.52, 46.64], [-4.54, 7.0, 45.76], [-5.37, 4.53, 43.62], [-4.55, 7.0, 42.68], [-6.2, 6.18, 41.08], [-3.72, 5.35, 41.08], [-5.37, 4.52, 39.49], [-4.54, 7.0, 38.54], [-5.37, 4.53, 36.4], [-4.55, 7.0, 35.46], [-6.2, 6.18, 33.78], [-3.73, 5.36, 33.84], [-5.36, 4.51, 32.19], [-4.49, 7.02, 31.16], [-2.06, 6.18, 50.78], [-1.24, 0.4, 49.77], [-2.89, 7.83, 48.22], [-0.41, 7.0, 48.22], [-2.07, 6.18, 46.64], [-1.24, 0.4, 45.76], [-2.07, 6.18, 43.62], [-1.24, 0.4, 42.68], [-2.89, 7.83, 41.08], [-0.42, 7.0, 41.08], [-2.07, 6.18, 39.49], [-1.24, 0.4, 38.54], [-2.07, 6.18, 36.4], [-1.24, 0.39, 35.48], [-2.9, 7.82, 33.87], [-0.4, 7.0, 33.84], [-2.07, 6.18, 32.28], [-1.24, 0.42, 31.3], [-3.72, 1.22, 50.78], [-2.89, 3.7, 49.77], [-4.54, 2.87, 48.22], [-2.06, 2.05, 48.22], [-3.72, 1.22, 46.64], [-2.89, 3.7, 45.76], [-3.72, 1.22, 43.62], [-2.89, 3.7, 42.68], [-4.55, 2.87, 41.08], [-2.07, 2.05, 41.08], [-3.72, 1.22, 39.49], [-2.89, 3.7, 38.54], [-3.72, 1.22, 36.4], [-2.9, 3.71, 35.48], [-4.56, 2.88, 33.87], [-2.07, 2.05, 33.9], [-3.72, 1.24, 32.31], [-2.89, 3.67, 31.3], [-0.41, 2.87, 50.78], [-7.85, 5.35, 49.77], [-1.24, 4.53, 48.22], [-7.02, 3.7, 48.22], [-0.42, 2.87, 46.64], [-7.85, 5.35, 45.76], [-0.42, 2.88, 43.62], [-7.85, 5.35, 42.68], [-1.24, 4.53, 41.08], [-7.02, 3.7, 41.08], [-0.42, 2.87, 39.49], [-7.85, 5.35, 38.54], [-0.42, 2.88, 36.4], [-7.84, 5.36, 35.46], [-1.24, 4.53, 33.87], [-7.02, 3.72, 33.84], [-0.42, 2.86, 32.31], [-7.9, 5.34, 31.16], [-7.02, 7.83, 50.78], [-6.2, 2.05, 49.77], [-7.85, 1.22, 48.22], [-5.37, 0.4, 48.22], [-7.02, 7.83, 46.64], [-6.2, 2.05, 45.76], [-7.02, 7.83, 43.62], [-6.2, 2.05, 42.68], [-7.85, 1.22, 41.08], [-5.37, 0.4, 41.08], [-7.02, 7.83, 39.49], [-6.2, 2.05, 38.54], [-7.02, 7.83, 36.4], [-6.2, 2.05, 35.47], [-7.83, 1.21, 33.87], [-5.38, 0.38, 33.84], [-7.03, 7.84, 32.19], [-6.2, 2.05, 31.23]], "largest_force_eV_per_A": 0.049}, "notes_on_the_results": {"known_limit": "Where our DFT code holds a lanthanide's 4f shell in the core, it uses pslibrary's PAW files with an added f projector. That projector was set by agreement with VASP, so a repeat in VASP isn't wholly independent. ", "warnings": ["InGaAs₂'s bare levels, and so the dipole, are those of its partly filled plane, and may be far from a real surface's. So may the line-up, where the crystals hardly bond.", "The slab of SmSF carries a field, by which its levels are put 0.15 eV lower at the interface than in its middle. The values are less sure for that.", "In the slab of SmSF, the elements' potentials have shifted from the bulk's by amounts that differ by 0.56 eV, and their mean places its edges.", "In r²SCAN's narrower gaps the two crystals' bands overlap, so charge that passes between them may make the offsets too small."]}, "run_times": ["structure search with the learned potential PET-MAD and D3 (154 atoms): 372 s on 16 vCPUs (AMD EPYC).", "r²SCAN+rVV10 potentials and edges of a bulk crystal in our DFT code, 2 runs (4 to 6 atoms): 4 to 6 s each on 16 vCPUs (AMD EPYC).", "HSE06 band edges of a bulk crystal in our DFT code (4 atoms): 7 s on 16 vCPUs (AMD EPYC).", "HSE06 band edges of a bulk crystal in our DFT code (6 atoms): 72 s on 16 vCPUs (Intel Xeon).", "r²SCAN+rVV10 relaxation of a slab in our DFT code, 5 runs (64 to 154 atoms): 37 to 1,217 s each on 16 vCPUs (AMD EPYC, Intel Xeon).", "r²SCAN+rVV10 single point of a slab in our DFT code, 5 runs (64 to 154 atoms): 205 to 585 s each on 16 vCPUs (Intel Xeon)."]}